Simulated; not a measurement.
{"material": "F-43m AlSb(110) on C2/m SrBi₂O₄(100)", "family": "junctions of semiconductors and insulators", "design": {"substrate": "SrBi2O4", "film": "AlSb", "fit": 1}, "method": "One abrupt interface between two stoichiometric slabs in vacuum, at 0 K, with the film strained to the substrate. Indices are on the axes of each space group's standard setting. Each crystal was relaxed beforehand in r²SCAN+rVV10 in VASP. The learned potential PET-MAD ranked its faces and endings, and with D3 chose the arrangement, and but for magnetic metals and some other magnets set the film's thinning and inner displacements and each slab's far face, which DFT holds as they are. r²SCAN+rVV10 in our DFT code (PAW, 480 eV, dipole correction) relaxed up to 6 Å on each side of the interface, and the same atoms of each slab alone, for up to three pairs of endings. The values are those of the pair with the highest work of separation less the cost of its two cuts, which is the potential's less what the bare slabs gain in DFT. Band edges are those of the unstrained bulk crystals in HSE06, plus any spin–orbit shift from r²SCAN in VASP, lined up by the atoms' potentials in each slab's middle, and followed to the interface along any field there.", "check_against_measurements": {"summary": "The valence offsets were compared with published measurements on 103 pairs, whatever face was measured, and the conduction offsets on 40, many of them derived from measured gaps. They were 0.91 and 0.93 eV off (root mean square). Half of the valence offsets were within 0.38 eV, but 19 missed by over 1 eV, and the worst by 3.9 eV. Sorted afterwards, those with a face that is said to be made neutral by a partly filled plane, or with a warning of a field, did no better than predicting no change, and those with a gap of over 6 eV were about 1.2 eV off. The work and the dipole are unchecked. About a fifth of the library was added after this comparison: most of its magnets, ordered alloys and semimetals, every crystal of over 24 atoms, and those with Pr, Nd or a noble gas.", "properties": {"valence offset": {"bar": "missed, with a mean error in a change of 0.92 eV, against a bar of 0.35 and 1.76 for predicting no change", "least_change_taken_as_resolved": "0.95 eV"}, "conduction offset": {"bar": "missed, with a mean error in a change of 0.70 eV, against a bar of 0.35 and 1.42 for predicting no change", "least_change_taken_as_resolved": "0.95 eV"}}}, "known_limit": "Our DFT code often warns that a k-mesh, which is shifted off Γ, lacks the crystal's symmetry. For 107 bulk crystals with that warning, the HSE06 gaps were within 0.1 eV of VASP's. Its effect on the slabs is untested.", "warnings": ["Nothing tests how far the two crystals would react in time, or whether this interface could be grown. Other faces, endings or oxygen contents can give very different values."], "caution": "Some of these results are doubtful; see the notes after them.", "substrate": {"formula": "SrBi2O4", "space_group": "C2/m", "lattice_lengths_A": [19.207, 4.337, 6.036], "face": "(100)", "cells_in_the_ending": 1, "outer_planes_before_relaxing": "BiO₂, Bi at 0.4 Å, O at 1.9 Å, O at 2.5 Å", "on_the_relaxed_bare_face": "each element's outermost atom lies at a depth of 0.0 Å for Bi, 0.3 Å for O and 3.1 Å for Sr", "hse06_gap_eV": 3.53, "r2scan_rvv10_gap_without_spin_orbit_coupling_eV": 2.99, "spin_orbit_coupling_included": true, "bare_ionisation_energy_eV": 5.38, "bare_electron_affinity_eV": 1.85}, "film": {"formula": "AlSb", "space_group": "F-43m", "lattice_lengths_A": [6.165, 6.165, 6.165], "face": "(110)", "cells_in_the_ending": 1, "outer_planes_before_relaxing": "AlSb, AlSb at 2.2 Å", "on_the_relaxed_bare_face": "each element's outermost atom lies at a depth of 0.0 Å for Sb and 0.8 Å for Al", "note": "The lattice lengths are the unstrained crystal's, and the bare levels the strained film's.", "hse06_gap_eV": 1.55, "r2scan_rvv10_gap_without_spin_orbit_coupling_eV": 1.45, "spin_orbit_coupling_included": true, "bare_ionisation_energy_eV": 5.02, "bare_electron_affinity_eV": 3.46}, "fit": "1 cell of AlSb(110) on 1 of SrBi₂O₄(100), with [1-10] along [010], in 26.2 Å² and 50 atoms; the film is strained by −0.5% and −2.1% in the plane and +1.1% along its normal", "values": {"valence_offset_eV": 3.39, "conduction_offset_eV": 1.41, "work_of_separation_J_per_m2": 0.83, "shortest_distance_across_A": 1.79, "interface_dipole_eV": 3.02, "alignment": "staggered (type II), with the lower conduction edge in SrBi₂O₄ and the higher valence edge in AlSb"}, "standard_errors": {}, "definitions": {"valence_offset_eV": "The film's valence edge less the substrate's.", "conduction_offset_eV": "The film's conduction edge less the substrate's.", "work_of_separation_J_per_m2": "The energy to part the interface into two relaxed slabs, with the film still strained.", "shortest_distance_across_A": "The shortest distance between an atom of the substrate and one of the film.", "interface_dipole_eV": "How far joining raises the film's levels against the substrate's, from where a common vacuum level puts them."}, "search": ["the learned potential PET-MAD, with D3's dispersion, relaxed 32 placings, and has a work of separation of 0.93 J/m² for this one", "SrBi₂O₄ ends, before relaxing and in one cell of its face, in BiO₂, Bi at 0.4 Å, O at 1.9 Å, O at 2.5 Å", "AlSb ends, before relaxing and in one cell of its face, in AlSb, AlSb at 2.2 Å"], "other_endings": [], "bonding": "shortest distance across 1.79 Å (Al–O, the film's atom first); contacts within 1.17 times their covalent radii and 0.7 Å of both atoms' shortest: Al–O 3.8 per nm² at 1.79 Å", "structure": {"cell_A": [[4.337, 0.0, 0.0], [0.0, 6.036, 0.0], [0.0, 0.0, 56.0]], "symbols": "Bi O O Bi O O Sr Sr O O Bi O O Bi Bi O O Bi O O Sr Sr O O Bi O O Bi Al Sb Al Sb Al Sb Al Sb Al Sb Al Sb Al Sb Al Sb Al Sb Al Sb Al Sb", "substrate_atoms": 28, "positions_from_the_learned_potential_A": [[2.17, 3.1, 7.51], [0.0, 3.73, 7.81], [2.17, 5.21, 7.86], [4.34, 5.89, 7.94], [2.17, 2.38, 9.41], [0.0, 5.84, 9.95], [0.0, 3.43, 10.57], [2.17, 0.56, 11.09], [2.17, 4.19, 11.72], [0.0, 1.6, 12.26], [2.17, 4.11, 13.73], [0.0, 4.8, 13.88], [2.17, 0.24, 13.89], [4.34, 0.89, 14.17], [0.0, 3.79, 17.06], [2.17, 4.43, 17.35], [0.0, 5.92, 17.36], [2.17, 0.56, 17.5], [4.34, 3.08, 18.98], [2.18, 0.57, 19.55], [2.12, 4.16, 20.07], [0.08, 1.18, 20.62], [4.22, 4.85, 21.11], [1.39, 2.74, 22.36], [0.28, 4.53, 23.08], [1.89, 5.91, 22.73], [4.31, 0.86, 24.73], [1.96, 1.52, 24.08], [4.25, 5.57, 47.67], [2.09, 4.32, 48.49], [2.09, 3.08, 46.12], [4.26, 1.53, 45.97], [4.26, 0.0, 43.79], [2.09, 4.51, 43.84], [2.09, 3.05, 41.62], [4.26, 1.52, 41.62], [4.26, 0.03, 39.41], [2.09, 4.54, 39.41], [2.09, 3.05, 37.21], [4.26, 1.52, 37.21], [4.26, 0.03, 35.0], [2.09, 4.54, 35.0], [2.09, 3.05, 32.8], [4.26, 1.52, 32.8], [4.26, 0.03, 30.59], [2.09, 4.54, 30.61], [2.09, 3.07, 28.38], [4.25, 1.53, 28.41], [4.26, 5.98, 26.27], [2.09, 4.44, 26.15]], "relaxed_positions_A": [[2.17, 3.1, 7.51], [0.0, 3.73, 7.81], [2.17, 5.21, 7.86], [4.34, 5.89, 7.94], [2.17, 2.38, 9.41], [0.0, 5.84, 9.95], [0.0, 3.43, 10.57], [2.17, 0.56, 11.09], [2.17, 4.19, 11.72], [0.0, 1.6, 12.26], [2.17, 4.11, 13.73], [0.0, 4.8, 13.88], [2.17, 0.24, 13.89], [4.34, 0.89, 14.17], [0.0, 3.79, 17.06], [2.17, 4.43, 17.35], [0.0, 5.92, 17.36], [2.17, 0.56, 17.5], [4.34, 3.08, 18.98], [2.17, 0.58, 19.53], [2.12, 4.17, 20.13], [0.07, 1.18, 20.66], [4.23, 4.86, 21.1], [1.4, 2.75, 22.32], [0.3, 4.54, 23.09], [1.89, 5.91, 22.68], [4.37, 0.86, 24.69], [2.0, 1.53, 24.06], [4.26, 5.58, 47.66], [2.09, 4.34, 48.48], [2.1, 3.09, 46.11], [4.27, 1.55, 45.96], [4.27, 0.02, 43.78], [2.1, 4.52, 43.83], [2.1, 3.06, 41.6], [4.26, 1.53, 41.6], [4.26, 0.04, 39.4], [2.09, 4.55, 39.4], [2.1, 3.06, 37.19], [4.26, 1.53, 37.19], [4.26, 0.04, 34.99], [2.09, 4.55, 34.99], [2.1, 3.06, 32.79], [4.26, 1.53, 32.79], [4.27, 0.04, 30.59], [2.1, 4.55, 30.59], [2.1, 3.07, 28.38], [4.26, 1.53, 28.38], [4.3, 5.99, 26.24], [2.12, 4.43, 26.1]], "largest_force_eV_per_A": 0.052}, "notes_on_the_results": {"warnings": ["The joined cell has rearranged, moving an atom of O in SrBi₂O₄ by 1.2 Å, and another search could end elsewhere."]}, "run_times": ["structure search with the learned potential PET-MAD and D3 (50 atoms): 140 s on 16 vCPUs (AMD EPYC).", "r²SCAN+rVV10 potentials and edges of a bulk crystal in our DFT code, 2 runs (2 to 14 atoms): 8 to 9 s each on 16 vCPUs (AMD EPYC).", "HSE06 band edges of a bulk crystal in our DFT code, 2 runs (2 to 14 atoms): 13 to 15 s each on 16 vCPUs (AMD EPYC).", "r²SCAN+rVV10 relaxation of a slab in our DFT code, 3 runs (22 to 50 atoms): 32 to 117 s each on 16 vCPUs (AMD EPYC, Intel Xeon).", "r²SCAN+rVV10 single point of a slab in our DFT code, 3 runs (22 to 50 atoms): 15 to 50 s each on 16 vCPUs (AMD EPYC, Intel Xeon)."]}